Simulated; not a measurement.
{"formula": "MnTi3S6", "space_group": "P-31c", "property": "magnetic ground state among collinear orders", "method": {"name": "r²SCAN", "program": "dft", "known_error": "On metals of V to Ni other than oxides and halides in our tests, it told rightly whether a magnet has a net moment or is an antiferromagnet in 82 of 96, made strong magnets' net moments 14% too large on average, and gave moments to 13 of 22 that have no magnetic order. Its competing phases and elements may have used any of our builds. Put on one zero, their energies agreed within 0.13 meV per atom in nine of ten, but about one magnetic run in fifty ended in another state."}, "notes": ["The moments are spins alone, and a site's is that within a sphere whose radius is about 0.4 of its atom's shortest bond.", "A label such as Ti1 counts that element's sites, in the structure's order.", "Moments that are too large can reverse the polarisation's sign, as they do in iron.", "In our tests r²SCAN made most magnetic metals' net moments too large, a few by over half. A weak moment can be several times too large, and even a large one may not be real.", "Without a U, r²SCAN can turn an insulating sulfide or selenide with moments into a metal, as r²SCAN did GaV₄S₈ in our tests, though most such metals had no gap in HSE06 either."], "caution": "Some of these results are doubtful; see the notes after them.", "structure": {"cell": {"a": 5.952, "c": 11.935}, "sites": [["Mn", "2c", "1/3", "2/3", 0.25], ["Ti", "2b", 0, 0, 0], ["Ti", "4f", "1/3", "2/3", 0.5048], ["S", "12i", 0.0026, 0.3335, 0.1203]], "relaxed_in": "r²SCAN", "starting_structure": "a guess, made by putting other elements into another crystal's structure, and relaxing or resizing it with learned potentials"}, "values": {"magnetic_order": "ferrimagnetic", "kind_of_order_is_decided_in_this_method": true, "net_moment_μB_per_formula_unit": 3.2, "magnetisation_T": 0.2, "site_moments_μB": {"Mn": 4.07, "Ti1": -0.3, "Ti2": -0.35, "S": 0.03}, "spin_polarisation_at_fermi_level_percent": -66, "list_of_orders": [{"order": "parallel spins on Mn with Ti1 and Ti2 opposed", "energy_meV_per_magnetic_atom": 0}, {"order": "spins opposed in 2/3 of the Mn–Mn pairs at 5.95 Å and 1/3 at 6.89 Å", "energy_meV_per_magnetic_atom": 34}, {"order": "spins opposed in none of the Mn–Mn pairs at 5.95 Å and half at 6.89 Å", "energy_meV_per_magnetic_atom": 39}, {"order": "spins opposed in 2/3 of the Mn–Mn pairs at 5.95 Å and half at 6.89 Å", "energy_meV_per_magnetic_atom": 44}]}, "ground_state": {"method": "r²SCAN", "program": "dft", "energy_above_hull_meV_per_atom": 0}, "notes_on_the_results": {"notes": ["By their coarse meshes of k-points, the list's energies can be several meV off.", "The polarisation is averaged over about 0.1 eV, and is negative since it favours the minority spin.", "This is the lowest state found from nine collinear starts. The list's distances and energies, per Mn, are from rougher runs with fewer k-points, on the structure relaxed from parallel spins. With the two compared states relaxed and with the full k-points, the best other state whose large spins aren't parallel lies 30 meV per Mn higher. The list leaves out further states, from +51 up.", "It isn't a half-metal: the majority spin has a gap of 0.31 eV, but the Fermi level lies 0.23 eV above it."]}}